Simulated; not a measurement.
{"capacitor": "A film of polar (Pca2₁) Hf₀.₅Zr₀.₅O₂ (001), 8 cation planes thick, at the polar bulk's lattice, between Mo(110) electrodes, polarised upwards, with one added O atom between cation planes 4 and 5", "model": "It's a periodic stack at 0 K, which starts as one domain with abrupt, coherent interfaces, though the search may move their outermost anions. One slab of the electrode joins the film's top to the next image's bottom, which shorts the capacitor. The cell's area is 79.2 Å², each plane has 6 of the film's cations, and the electrodes are strained onto it. The alloy is one ordered arrangement, with the same composition in every layer, so its gap can differ from a random alloy's. Unless a change is named, the film starts stoichiometric, with each face ending in half of a plane of O, one for each outermost cation. Polarisation is counted from the cubic fluorite's, with every O kept between its two planes of cations.", "method": "Plane-wave PAW DFT in VASP 6.6.1 at 520 eV, with 2 irreducible k-points, Gaussian smearing of 0.15 eV and no spin. For each face the learned potential PET-MAD proposed structures, from a basin-hopping search of the registry and the outermost atoms' places, at one orientation of the electrode. Where it found several low ones, they were ranked by three DFT steps each, in a film of 6 cation planes whose middle was held as in the bulk. The whole stack's atoms and its third cell vector were then relaxed in r²SCAN+rVV10, with PET-MAD proposing the steps. Every other method is a single point on that structure. In that relaxed stack PET-MAD tried 24 places for the atom. PET-MAD can miss a charged form or a better site, so a last start was copied from the ion that DFT found in another of our calculations. After three DFT steps the potential's best starts, and then that one, had 2.93 eV, 2.99 eV and 0.00 eV over the one that was relaxed in r²SCAN+rVV10, as a neutral cell. The defect repeats every 79 Å² (1.3×10¹⁴ cm⁻²), with its nearest image 5.2 Å away. A defect can trade electrons with the electrodes, and a charged one is then a sheet of charge, which can cost more than a dilute one would. The O comes from O₂ at 0 K, with no zero-point energy or correction of the molecule's binding. Where atoms took each other's sites, the defect is given where it ended. The bands' shifts are those of the electrostatic potential at the cations. A barrier is the distance from the Fermi level to the film's band edge, extrapolated to its outermost cations along the straight line of the electrostatic potential at its middle's atoms, whose slope is the field. In a polar (001) fluorite that line is fitted with a tail from each face, which falls to 31% a plane, so its field is the one that the middle would have without the faces' distortions. r²SCAN+rVV10's edges are those of a crystal that repeats the film's middle, on a Γ-centred mesh and without spin–orbit coupling. A layer's offset is null where it lacks a fifth or more of the bulk's anions.", "known_errors": "These energies have no measured values to be checked against. Faces of nearly the same energy can have very different barriers, and the search can miss a lower one. Between HfO₂, Hf₀.₅Zr₀.₅O₂ and ZrO₂ on one electrode, beyond the usual shift between those films, 30% of the barriers differed by over 0.25 eV (14% of their mean), and the worst by 2.5 eV, which can reverse the change on switching. So such a difference may come from the face that was found, and not from the film or electrode.", "numerical_checks": "The relaxation took 7 DFT points, and left a largest force of 0.030 eV/Å. A single point with spin ended with no moment over 0.05 µB.", "doubts": ["Some of these results are doubtful; see the notes after them."], "the_film's_bulk": {"lattice": "stress-free", "atoms_in_its_cell": 12, "that_cell's_r²SCAN+rVV10_edges_A": [5.245, 5.035, 5.057], "angles_deg": [90.0, 90.0, 90.0], "gaps_eV": {"r²SCAN+rVV10": 4.59, "PBEsol": 4.03, "LDA": 3.97, "RPBE": 4.14, "TASK": 5.33, "HSE06": 5.75}, "the_polar_phase's_r²SCAN+rVV10_polarisation_across_the_film_uC_per_cm2": 54.7, "its_PBEsol_optical_permittivity": 5.22}, "the_electrodes": {"crystal": "bcc Mo", "face": "Mo(110)", "r²SCAN+rVV10_bulk_a_b_c_A": [3.14, 3.14, 3.14], "principal_strains_to_fit_the_film_percent": [2.6, 0.7], "atomic_planes": 5, "atoms_in_its_first_plane": {"Mo": 11}}, "energy_to_make_it_eV": {"r²SCAN+rVV10": -1.69, "PBEsol": -1.53, "LDA": -1.89, "RPBE": -1.2, "the_methods_agree_in_sign": "yes", "PBEsol_on_a_finer_k-mesh": -1.51}, "without_the_defect": {"outcome": "It stays polar, with 98% of the bulk's polarisation across its middle.", "r²SCAN+rVV10_barriers_at_the_bottom_and_top_eV": {"for_electrons": [1.57, 1.49], "for_holes": [3.03, 3.11]}, "r²SCAN+rVV10_upward_field_MV_per_cm": -0.4}, "r²SCAN+rVV10_surroundings": {"the_moved_or_added_atom": {"height_above_the_bottom_cation_plane_A": 9.58, "its_nearest_atoms_A": "Zr 2.06; Hf 2.08; Zr 2.09; O 2.28; O 2.42; O 2.44; O 2.46; O 2.51", "Bader_charge_e": -1.26}, "electrons_that_the_electrode's_own_atoms_gain_at_the_bottom_and_top_by_Bader": [-0.17, -0.3], "cation_planes_from_the_bottom": {"height_A": [0.0, 2.5, 5.03, 7.54, 10.04, 12.58, 15.14, 17.65], "cations'_offset_above_their_layer's_anions_A": [null, 0.31, 0.33, 0.33, 0.23, 0.16, 0.16, null], "that_offset_in_the_bulk_A": [0.29, 0.29, 0.29, 0.29, 0.29, 0.29, 0.29, 0.29], "states_at_the_Fermi_level_per_eV_and_cation": [0.087, 0.0043, 0.00023, 1.8e-05, 3.9e-05, 0.00058, 0.0074, 0.16], "cations'_mean_Bader_charge_e": [2.47, 2.67, 2.67, 2.66, 2.66, 2.67, 2.66, 2.35], "that_offset_without_the_defect_A": [null, 0.27, 0.28, 0.28, 0.29, 0.29, 0.28, null], "the_defect's_shift_of_the_bands_against_the_Fermi_level_eV": [0.14, 0.32, 0.46, 0.6, 0.5, 0.42, 0.42, 0.09]}}, "r²SCAN+rVV10_structure": {"formula": "O97Hf24Zr24Mo55", "cell_A": [[5.245, 0.0, 0.0], [0.005, 15.105, 0.0], [1.348, 2.399, 31.79]], "only_these_atoms_are_printed": "those within 4.5 Å of the defect", "atoms_x_y_z_A": "O 3.31 5.89 5.55; O 4.03 3.58 6.25; O 1.39 4.01 6.26; Hf 0.23 7.66 7.49; Hf 0.19 2.62 7.50; Zr 2.84 5.00 7.55; O 2.10 6.91 7.81; O 4.80 5.84 7.94; O 1.93 1.63 8.23; O 3.94 3.41 8.75; O 1.17 3.94 8.81; O 3.99 8.56 8.84; O 1.34 9.01 8.88; O 3.00 5.48 9.58; Hf 4.98 4.97 9.97; Zr 2.57 7.45 10.03; Zr 2.43 2.78 10.07; O 0.71 6.66 10.58; O 4.05 8.83 11.38; O 3.98 3.69 11.39; O 1.34 4.06 11.43; O 1.40 8.91 11.45; O 3.64 6.43 11.55; Hf 5.21 7.44 12.52; Zr 2.79 4.94 12.78; O 1.73 6.58 13.38; O 4.48 5.91 13.69"}, "notes_on_the_results": {"doubts": ["Atoms of the film over 6 Å from the defect moved by up to 0.6 Å, so the energy includes a change in the film itself."]}, "run_times": ["r²SCAN+rVV10 relaxation of the film's bulk crystal in VASP (12 atoms): 974 s on 32 vCPUs (AMD EPYC).", "r²SCAN+rVV10, PBEsol, LDA, RPBE, TASK band edges of the film's bulk crystal in VASP (12 atoms): 110 s on 32 vCPUs (AMD EPYC).", "HSE06 band edges of the film's bulk crystal in VASP (12 atoms): 2,856 s on 32 vCPUs (AMD EPYC).", "r²SCAN+rVV10 Berry phases and PBEsol optical permittivity of the film's bulk crystal in VASP (12 atoms): 1,084 s on 32 vCPUs (AMD EPYC).", "r²SCAN+rVV10 relaxation of an electrode's bulk crystal in VASP (2 atoms): 164 s on 16 vCPUs (AMD EPYC).", "r²SCAN+rVV10 relaxation and single points of a molecule in VASP (2 atoms): 313 s on 16 vCPUs (AMD EPYC).", "search for an interface's structure with the learned potential PET-MAD, 2 runs (127 atoms): 973 to 1,125 s each on 32 vCPUs (AMD EPYC).", "first relaxation of a capacitor with the learned potential PET-MAD, 8 runs (163 to 199 atoms): 22 to 30 s each on 8 vCPUs (AMD EPYC).", "r²SCAN+rVV10 relaxation of a capacitor in VASP, with steps from PET-MAD, 12 runs (163 to 200 atoms): 1,521 to 5,478 s each on 32 vCPUs (AMD EPYC, Intel Xeon).", "search for a defect's site with the learned potential PET-MAD (199 atoms): 141 s on 32 vCPUs (Intel Xeon).", "r²SCAN+rVV10 single point of a capacitor in VASP, with Bader charges by critic2, 2 runs (199 to 200 atoms): 1,358 to 2,092 s each on 32 vCPUs (Intel Xeon).", "PBEsol, LDA, RPBE single points of a capacitor in VASP, 2 runs (199 to 200 atoms): 1,086 to 2,089 s each on 32 vCPUs (AMD EPYC, Intel Xeon).", "PBEsol single point of a capacitor in VASP, 2 runs (199 to 200 atoms): 927 to 1,332 s each on 32 vCPUs (AMD EPYC, Intel Xeon).", "r²SCAN+rVV10 single point of a capacitor with spin in VASP, 2 runs (199 to 200 atoms): 2,767 to 4,545 s each on 32 vCPUs (AMD EPYC, Intel Xeon).", "TASK single point of a capacitor in VASP (199 atoms): 3,344 s on 32 vCPUs (AMD EPYC).", "r²SCAN+rVV10 band edges and Berry phase of a crystal that repeats the film's middle in VASP (12 atoms): 83 s on 32 vCPUs (AMD EPYC)."]}